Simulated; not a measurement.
{"formula": "Ni8In2Bi", "space_group": "P4/mmm", "property": "plasma frequency and Fermi velocity", "method": {"name": "r²SCAN", "program": "The DFT code and BoltzTraP2 26.3.1", "known_error": "In our tests on 28 metals, its plasma frequencies missed the measured ones by 13% in the median and were mostly too high, most of all in the magnets Fe and FeSn, at 1.7 and 2.6 times the measured."}, "notes": ["BoltzTraP2 interpolated the bands from 8658 irreducible k-points. The sums over the Fermi surface are at 300 K, without spin–orbit coupling. The plasma frequency is Drude's, unscreened. All electrons are taken to have one mean free path λ, which isn't calculated. Correlations that make electrons heavier are left out.", "These are the figures of the magnetic order that is given, and can change much with that order."], "caution": "The crystal's structure or ground state is in some doubt; see the notes after the results.", "structure": {"cell": {"a": 3.699, "c": 11.073}, "sites": [["Ni", "2e", 0, 0.5, 0.5], ["Ni", "2g", 0, 0, 0.3355], ["Ni", "4i", 0, 0.5, 0.1695], ["In", "2h", 0.5, 0.5, 0.3334], ["Bi", "1a", 0, 0, 0]], "relaxed_in": "r²SCAN", "starting_structure": "a guess, made by putting other elements into a structure that a learned potential had relaxed, and scaling its cell"}, "values": {"plasma_frequency_eV": 2.85, "rms_fermi_velocity_1e5_m_per_s": 2.62, "resistivity_times_mean_free_path_1e-16_ohm_m2": 19.8, "lowest_plasma_frequency_eV": 2.55, "highest_plasma_frequency_eV": 2.99, "resistivity_times_mean_free_path_along_best_axis_1e-16_ohm_m2": 16.4, "resistivity_times_mean_free_path_along_worst_axis_1e-16_ohm_m2": 33.6}, "ground_state": {"method": "r²SCAN", "program": "dft", "energy_above_hull_meV_per_atom": 123, "magnetic_order": "antiferromagnetic", "kind_of_order_is_decided_in_this_method": false}, "notes_on_the_results": {"notes": ["The plasma frequency is 2.99 eV in the ab plane and 2.55 along c, with a root mean square of 2.85. On their own k-mesh, these sums have 0.63 states per eV and atom at the Fermi level.", "The resistivity times λ is 16.4 × 10⁻¹⁶ Ω m² in the ab plane and 33.6 along c, with a harmonic mean of 19.8.", "The remaining notes are on the crystal's structure and ground state.", "The magnetic order is undecided, since the lowest states are too close to rank with confidence. DFT often gives a metal weak moments that the real one lacks, so this one's may not be real."]}, "run_times": {"this_property": ["r²SCAN single point with band energies, 74 runs (22 atoms, 392 k-points, spin-polarised): from 48 s (bands at 45 k-points) to 2.5 min (bands at 234 k-points) on 16 vCPUs, summing to 2.3 h.", "BoltzTraP2, band interpolation and Boltzmann transport, 5 runs (22 atoms, 38 bands): from 6 s (45 irreducible k-points) to 21 s (1,197 irreducible k-points) on 4 vCPUs (AMD EPYC), summing to 49 s.", "BoltzTraP2, band interpolation and Boltzmann transport, 2 runs (22 atoms, 38 bands): 1.8 min (3,294 irreducible k-points) and 6.7 min (8,658 irreducible k-points) on 32 vCPUs (AMD EPYC).", "Together these used 41 vCPU-hours."]}}